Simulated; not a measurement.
{"material": "Fm-3m Pt(100) on P2₁2₁2₁ BaSiO₃(001)", "family": "metals on semiconductors and insulators", "design": {"substrate": "BaSiO3", "film": "Pt", "fit": 1}, "method": "One abrupt interface between two stoichiometric slabs in vacuum, at 0 K, with the film strained to the substrate. Indices are on the axes of each space group's standard setting. Each crystal was relaxed beforehand in r²SCAN+rVV10 in VASP. The learned potential PET-MAD ranked its faces and endings, and with D3 chose the arrangement, and but for magnetic metals and some other magnets set the film's thinning and inner displacements and each slab's far face, which DFT holds as they are. r²SCAN+rVV10 in our DFT code (PAW, 480 eV, dipole correction) relaxed up to 6 Å on each side of the interface, and the same atoms of each slab alone, for up to three pairs of endings. The values are those of the pair with the highest work of separation less the cost of its two cuts, which is the potential's less what the bare slabs gain in DFT. Band edges are those of the unstrained bulk crystals in HSE06, plus any spin–orbit shift from r²SCAN in VASP, lined up by the atoms' potentials in each slab's middle, and followed to the interface along any field there.", "check_against_measurements": {"summary": "The barriers were compared with published measurements on 249 pairs, whatever face was measured and with a pair's two barriers related by its measured gap, and were 0.45 eV off for electrons and 0.53 for holes (root mean square), with the largest misses on wide gaps. Their differences between two substrates under one metal beat predicting none, though for electrons only narrowly without the gaps of over 5 eV, but those between two metals on one substrate didn't: they were 0.44 eV off against 0.38, though 70% of those measured at 0.2 eV or more had the right sign. The works were compared with those of 62 pairs, mostly from liquid drops on ceramics or glass and then raised by 28% (the median by which the solid metals' calculated surface energies exceed their liquids' measured surface tensions), and were 0.76 J/m² too high on average, most of all on nitrides, SiC and diamond, and their differences were worse than predicting none (1.04 against 0.54 J/m²). The dipole is unchecked. Where two metals' barriers were calculated to differ by 0.65 eV or more, the measured difference was typically a third of that, so a ranking of metals is the calculation's, and may not hold in real contacts. The 25 electron barriers that were calculated at 0.6 eV or less, with 1.5 eV or more for holes, were 0.5 eV too low on average. About a fifth of the library was added after this comparison: most of its magnets, ordered alloys and semimetals, every crystal of over 24 atoms, and those with Pr, Nd or a noble gas. Eleven electron barriers with those metals, seven of them Cr's, were then 0.77 eV off, or 0.43 without Cr on BN, which was 2.2 eV too low. Three more were stopped unfinished.", "properties": {"electron barrier": {"bar": "missed, with an error in a change of substrate of 0.63 eV, against a bar of 0.40 and 1.31 for predicting no change", "least_change_taken_as_resolved": "0.65 eV"}, "hole barrier": {"bar": "missed, with an error in a change of substrate of 0.80 eV, against a bar of 0.40 and 1.71 for predicting no change", "least_change_taken_as_resolved": "0.8 eV"}}, "failed": {"a barrier's change between two metals on one substrate": "an error of 0.44 eV, against a bar of 0.40 and 0.38 for predicting no change", "work of separation": "an error in a change of 1.04 J/m², against a bar of 0.45 and 0.54 for predicting no change"}}, "known_limit": "Against measurements of liquid metals on crystals with a gap, this method's works of separation did worse than predicting no change. They are those of ideal, clean faces, and can be many times the measured ones, above all on diamond, SiC and nitrides.", "warnings": ["Nothing tests how far the two crystals would react in time, or whether this interface could be grown. Other faces, endings or oxygen contents can give very different values."], "substrate": {"formula": "BaSiO3", "space_group": "P2_12_12_1", "lattice_lengths_A": [4.569, 5.577, 12.419], "face": "(001)", "cells_in_the_ending": 1, "outer_planes_before_relaxing": "O, Ba at 0.3 Å, SiO at 1.0 Å, O at 1.5 Å", "on_the_relaxed_bare_face": "each element's outermost atom lies at a depth of 0.0 Å for O, 0.3 Å for Ba and 1.1 Å for Si", "hse06_gap_eV": 6.46, "r2scan_rvv10_gap_without_spin_orbit_coupling_eV": 5.34, "spin_orbit_coupling_included": true, "bare_ionisation_energy_eV": 6.37, "bare_electron_affinity_eV": -0.09}, "film": {"formula": "Pt", "space_group": "Fm-3m", "lattice_lengths_A": [3.935, 3.935, 3.935], "face": "(100)", "cells_in_the_ending": 1, "outer_planes_before_relaxing": "Pt, Pt at 2.0 Å", "note": "The lattice lengths are the unstrained crystal's, and the bare levels the strained film's.", "bare_work_function_eV": 5.85}, "fit": "10 cells of Pt(100) on 3 of BaSiO₃(001), with [011] along [010], in 76.4 Å² and 150 atoms; the film is strained by +0.2% and −1.5% in the plane and +1.1% along its normal", "values": {"electron_barrier_eV": 3.31, "hole_barrier_eV": 3.15, "work_of_separation_J_per_m2": 1.08, "shortest_distance_across_A": 2.1, "interface_dipole_eV": 2.64}, "standard_errors": {}, "definitions": {"electron_barrier_eV": "The substrate's conduction edge less the Fermi level.", "hole_barrier_eV": "The Fermi level less the substrate's valence edge.", "work_of_separation_J_per_m2": "The energy to part the interface into two relaxed slabs, with the film still strained.", "shortest_distance_across_A": "The shortest distance between an atom of the substrate and one of the film.", "interface_dipole_eV": "How far joining raises the film's levels against the substrate's, from where a common vacuum level puts them."}, "search": ["the learned potential PET-MAD, with D3's dispersion, relaxed 32 placings, and has a work of separation of 1.03 J/m² for this one", "BaSiO₃ ends, before relaxing and in one cell of its face, in O, Ba at 0.3 Å, SiO at 1.0 Å, O at 1.5 Å"], "other_endings": [], "bonding": "shortest distance across 2.10 Å (Pt–O, the film's atom first); contacts within 1.17 times their covalent radii and 0.7 Å of both atoms' shortest: Pt–O 3.9 per nm² at 2.10–2.12 Å, Pt–Ba 9.2 per nm² at 3.05–3.68 Å", "structure": {"cell_A": [[0.0, 5.577, 0.0], [-13.708, 0.0, 0.0], [0.0, 0.0, 43.2]], "symbols": "O Ba O Si O O Si O Ba O O Ba O Si O O Si O Ba O O Ba O Si O O Si O Ba O O Ba O Si O O Si O Ba O O Ba O Si O O Si O Ba O O Ba O Si O O Si O Ba O O Ba O Si O O Si O Ba O O Ba O Si O O Si O Ba O O Ba O Si O O Si O Ba O Pt Pt Pt Pt Pt Pt Pt Pt Pt Pt Pt Pt Pt Pt Pt Pt Pt Pt Pt Pt Pt Pt Pt Pt Pt Pt Pt Pt Pt Pt Pt Pt Pt Pt Pt Pt Pt Pt Pt Pt Pt Pt Pt Pt Pt Pt Pt Pt Pt Pt Pt Pt Pt Pt Pt Pt Pt Pt Pt Pt", "substrate_atoms": 90, "positions_from_the_learned_potential_A": [[-5.67, 2.27, 7.26], [-7.88, 3.79, 7.55], [-5.67, 5.15, 8.05], [-5.37, 1.13, 8.32], [-8.3, 1.17, 8.7], [-6.01, 1.52, 9.83], [-7.64, 1.66, 10.15], [-7.93, 3.23, 10.34], [-5.59, 4.53, 11.0], [-7.98, 0.66, 11.35], [-5.73, 3.43, 13.39], [-8.08, 1.76, 13.71], [-5.74, 0.45, 14.3], [-6.04, 4.47, 14.56], [-7.66, 4.36, 14.93], [-5.38, 4.01, 16.02], [-8.33, 3.89, 16.39], [-8.03, 2.34, 16.65], [-5.8, 1.03, 17.24], [-8.01, 4.94, 17.56], [-5.62, 2.08, 19.67], [-7.9, 3.75, 19.9], [-5.7, 5.06, 20.5], [-5.36, 1.01, 20.82], [-8.32, 1.07, 21.23], [-6.03, 1.46, 22.29], [-7.64, 1.65, 22.63], [-7.92, 3.22, 22.72], [-5.58, 4.45, 23.39], [-8.01, 0.62, 23.82], [-1.1, 2.27, 7.26], [-3.31, 3.79, 7.55], [-1.1, 5.15, 8.05], [-0.8, 1.13, 8.32], [-3.73, 1.17, 8.7], [-1.44, 1.52, 9.83], [-3.07, 1.66, 10.15], [-3.36, 3.23, 10.34], [-1.02, 4.53, 11.0], [-3.41, 0.66, 11.35], [-1.16, 3.43, 13.39], [-3.52, 1.76, 13.71], [-1.17, 0.45, 14.3], [-1.47, 4.47, 14.56], [-3.09, 4.36, 14.93], [-0.81, 4.01, 16.02], [-3.76, 3.89, 16.39], [-3.46, 2.34, 16.65], [-1.23, 1.03, 17.24], [-3.44, 4.94, 17.56], [-1.08, 2.12, 19.6], [-3.34, 3.76, 19.9], [-1.12, 5.1, 20.45], [-0.78, 1.06, 20.75], [-3.74, 1.01, 21.25], [-1.43, 1.54, 22.21], [-3.04, 1.65, 22.61], [-3.39, 3.2, 22.69], [-1.03, 4.42, 23.31], [-3.27, 0.62, 23.83], [-10.24, 2.27, 7.26], [-12.45, 3.79, 7.55], [-10.24, 5.15, 8.05], [-9.94, 1.13, 8.32], [-12.87, 1.17, 8.7], [-10.58, 1.52, 9.83], [-12.21, 1.66, 10.15], [-12.5, 3.23, 10.34], [-10.16, 4.53, 11.0], [-12.55, 0.66, 11.35], [-10.3, 3.43, 13.39], [-12.65, 1.76, 13.71], [-10.31, 0.45, 14.3], [-10.61, 4.47, 14.56], [-12.23, 4.36, 14.93], [-9.95, 4.01, 16.02], [-12.89, 3.89, 16.39], [-12.59, 2.34, 16.65], [-10.37, 1.03, 17.24], [-12.58, 4.94, 17.56], [-10.22, 2.09, 19.67], [-12.46, 3.77, 19.89], [-10.24, 5.06, 20.49], [-9.94, 1.02, 20.82], [-12.87, 1.09, 21.15], [-10.62, 1.43, 22.29], [-12.24, 1.66, 22.59], [-12.48, 3.23, 22.66], [-10.15, 4.44, 23.39], [-12.7, 0.66, 23.78], [-1.09, 4.89, 35.94], [-2.46, 3.5, 34.0], [-1.09, 4.89, 32.02], [-2.44, 3.49, 30.03], [-1.09, 4.93, 28.02], [-2.48, 3.67, 26.11], [-12.06, 4.89, 35.94], [-13.43, 3.5, 34.0], [-12.06, 4.89, 32.02], [-13.45, 3.5, 30.03], [-12.09, 4.97, 28.08], [-13.39, 3.71, 26.11], [-9.31, 4.89, 35.94], [-10.69, 3.5, 34.0], [-9.32, 4.89, 32.02], [-10.7, 3.5, 30.07], [-9.3, 4.95, 28.09], [-10.69, 3.54, 26.26], [-6.57, 4.89, 35.94], [-7.94, 3.5, 34.0], [-6.57, 4.89, 32.02], [-7.95, 3.51, 30.04], [-6.59, 4.94, 28.1], [-7.94, 3.62, 26.16], [-3.83, 4.89, 35.94], [-5.2, 3.5, 34.0], [-3.83, 4.89, 32.02], [-5.19, 3.49, 30.07], [-3.8, 4.95, 28.09], [-5.19, 3.52, 26.27], [-1.09, 2.11, 35.94], [-2.46, 0.71, 34.0], [-1.09, 2.1, 32.02], [-2.44, 0.72, 30.02], [-1.08, 2.02, 27.81], [-2.47, 0.96, 25.76], [-12.06, 2.11, 35.94], [-13.43, 0.71, 34.0], [-12.06, 2.1, 32.02], [-13.45, 0.73, 30.02], [-12.11, 2.14, 28.08], [-13.38, 1.03, 25.74], [-9.31, 2.11, 35.94], [-10.69, 0.71, 34.0], [-9.32, 2.1, 32.02], [-10.71, 0.71, 30.06], [-9.3, 2.12, 28.08], [-10.67, 0.78, 26.19], [-6.57, 2.11, 35.94], [-7.94, 0.71, 34.0], [-6.57, 2.1, 32.02], [-7.95, 0.72, 30.06], [-6.61, 2.1, 28.08], [-7.91, 0.9, 25.88], [-3.83, 2.11, 35.94], [-5.2, 0.71, 34.0], [-3.83, 2.1, 32.02], [-5.19, 0.71, 30.06], [-3.78, 2.12, 28.09], [-5.2, 0.76, 26.2]], "relaxed_positions_A": [[-5.67, 2.27, 7.26], [-7.88, 3.79, 7.55], [-5.67, 5.15, 8.05], [-5.37, 1.13, 8.32], [-8.3, 1.17, 8.7], [-6.01, 1.52, 9.83], [-7.64, 1.66, 10.15], [-7.93, 3.23, 10.34], [-5.59, 4.53, 11.0], [-7.98, 0.66, 11.35], [-5.73, 3.43, 13.39], [-8.08, 1.76, 13.71], [-5.74, 0.45, 14.3], [-6.04, 4.47, 14.56], [-7.66, 4.36, 14.93], [-5.38, 4.01, 16.02], [-8.33, 3.89, 16.39], [-8.03, 2.34, 16.65], [-5.8, 1.03, 17.24], [-8.01, 4.94, 17.56], [-5.62, 2.1, 19.65], [-7.9, 3.75, 19.91], [-5.7, 5.07, 20.48], [-5.35, 1.02, 20.81], [-8.32, 1.08, 21.23], [-6.02, 1.47, 22.27], [-7.63, 1.66, 22.63], [-7.91, 3.22, 22.73], [-5.57, 4.45, 23.38], [-7.99, 0.63, 23.82], [-1.1, 2.27, 7.26], [-3.31, 3.79, 7.55], [-1.1, 5.15, 8.05], [-0.8, 1.13, 8.32], [-3.73, 1.17, 8.7], [-1.44, 1.52, 9.83], [-3.07, 1.66, 10.15], [-3.36, 3.23, 10.34], [-1.02, 4.53, 11.0], [-3.41, 0.66, 11.35], [-1.16, 3.43, 13.39], [-3.52, 1.76, 13.71], [-1.17, 0.45, 14.3], [-1.47, 4.47, 14.56], [-3.09, 4.36, 14.93], [-0.81, 4.01, 16.02], [-3.76, 3.89, 16.39], [-3.46, 2.34, 16.65], [-1.23, 1.03, 17.24], [-3.44, 4.94, 17.56], [-1.07, 2.13, 19.59], [-3.33, 3.77, 19.9], [-1.11, 5.1, 20.43], [-0.77, 1.06, 20.74], [-3.74, 1.01, 21.23], [-1.42, 1.54, 22.19], [-3.03, 1.65, 22.59], [-3.38, 3.21, 22.67], [-1.03, 4.43, 23.3], [-3.26, 0.62, 23.82], [-10.24, 2.27, 7.26], [-12.45, 3.79, 7.55], [-10.24, 5.15, 8.05], [-9.94, 1.13, 8.32], [-12.87, 1.17, 8.7], [-10.58, 1.52, 9.83], [-12.21, 1.66, 10.15], [-12.5, 3.23, 10.34], [-10.16, 4.53, 11.0], [-12.55, 0.66, 11.35], [-10.3, 3.43, 13.39], [-12.65, 1.76, 13.71], [-10.31, 0.45, 14.3], [-10.61, 4.47, 14.56], [-12.23, 4.36, 14.93], [-9.95, 4.01, 16.02], [-12.89, 3.89, 16.39], [-12.59, 2.34, 16.65], [-10.37, 1.03, 17.24], [-12.58, 4.94, 17.56], [-10.21, 2.1, 19.66], [-12.46, 3.77, 19.89], [-10.23, 5.06, 20.48], [-9.93, 1.02, 20.81], [-12.86, 1.1, 21.14], [-10.62, 1.42, 22.29], [-12.24, 1.66, 22.58], [-12.48, 3.24, 22.64], [-10.15, 4.44, 23.38], [-12.71, 0.67, 23.77], [-1.09, 4.9, 35.93], [-2.46, 3.5, 34.0], [-1.09, 4.9, 32.02], [-2.43, 3.49, 30.02], [-1.09, 4.93, 28.03], [-2.48, 3.65, 26.14], [-12.05, 4.9, 35.93], [-13.42, 3.5, 34.0], [-12.05, 4.9, 32.02], [-13.45, 3.49, 30.02], [-12.09, 4.95, 28.09], [-13.4, 3.67, 26.15], [-9.31, 4.9, 35.93], [-10.68, 3.5, 34.0], [-9.31, 4.9, 32.02], [-10.7, 3.51, 30.06], [-9.3, 4.94, 28.1], [-10.69, 3.53, 26.24], [-6.57, 4.9, 35.93], [-7.94, 3.5, 34.0], [-6.57, 4.9, 32.02], [-7.94, 3.51, 30.04], [-6.59, 4.94, 28.11], [-7.94, 3.56, 26.2], [-3.83, 4.9, 35.93], [-5.2, 3.5, 34.0], [-3.83, 4.9, 32.02], [-5.18, 3.5, 30.06], [-3.8, 4.94, 28.09], [-5.19, 3.52, 26.25], [-1.09, 2.11, 35.93], [-2.46, 0.71, 34.0], [-1.09, 2.11, 32.02], [-2.43, 0.72, 30.04], [-1.08, 2.01, 27.84], [-2.48, 0.95, 25.76], [-12.05, 2.11, 35.93], [-13.42, 0.71, 34.0], [-12.05, 2.11, 32.02], [-13.45, 0.72, 30.03], [-12.11, 2.12, 28.09], [-13.38, 0.99, 25.74], [-9.31, 2.11, 35.93], [-10.68, 0.71, 34.0], [-9.31, 2.11, 32.02], [-10.7, 0.72, 30.05], [-9.3, 2.11, 28.11], [-10.67, 0.77, 26.22], [-6.57, 2.11, 35.93], [-7.94, 0.71, 34.0], [-6.57, 2.11, 32.02], [-7.94, 0.72, 30.08], [-6.59, 2.1, 28.11], [-7.93, 0.83, 25.91], [-3.83, 2.11, 35.93], [-5.2, 0.71, 34.0], [-3.83, 2.11, 32.02], [-5.18, 0.72, 30.05], [-3.77, 2.12, 28.1], [-5.21, 0.76, 26.24]], "largest_force_eV_per_A": 0.055}, "run_times": ["structure search with the learned potential PET-MAD and D3 (150 atoms): 395 s on 16 vCPUs (AMD EPYC).", "r²SCAN+rVV10 potentials and edges of a bulk crystal in our DFT code (20 atoms): 14 s on 16 vCPUs (AMD EPYC).", "HSE06 band edges of a bulk crystal in our DFT code (20 atoms): 12 s on 16 vCPUs (AMD EPYC).", "r²SCAN+rVV10 relaxation of a slab in our DFT code, 3 runs (60 to 150 atoms): 73 to 588 s each on 16 vCPUs (AMD EPYC, Intel Xeon).", "r²SCAN+rVV10 single point of a slab in our DFT code, 3 runs (60 to 150 atoms): 57 to 262 s each on 16 vCPUs (AMD EPYC)."]}